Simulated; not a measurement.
{"series": "Adsorption of compounds of Zr on amorphous SiO₂ with 4.1 Si–CH₃ per nm²", "what_changes": "the ligands", "about": "These values are gathered from the members' own records, and the series may have further members that aren't given here. A pair of members is compared in the methods that have both. The methods disagree on it if two put it in opposite orders, each by more than any stated margin, and it's otherwise too close to tell if one is within that margin. Signs are counted likewise. A percentage is null where the mean size is within the margin. Agreement between methods doesn't show that they're right.", "quantities": [{"quantity": "adsorption energy, in eV", "methods_and_checks": ["Plane-wave PAW DFT, with one adsorbate in a periodic slab's cell. A learned potential proposed the poses, r²SCAN+rVV10 relaxed the best, and the other functionals took its lowest structure, which they relaxed again on metals and left as it was elsewhere, so another form may be lower in them. Each value is for the lowest structure found in which the adsorbate stays whole, counted from the clean slab and the free adsorbate, and is negative for binding. A member that reacted in every start, or in effect in its lowest structure, is missing. Reactions weren't searched for and no barrier was calculated, so a member with no remark on a lower product may be only metastable too. Members can also differ in their cell, as each one's coverage shows, and unlike surfaces in their slab's thickness and in how fully they're ended."], "members": [{"member": "ZrCl4", "note": "0.7 per nm²; Zr bonded to the surface's O at 2.39 Å; the search also met a lower product of a reaction, at -1.30 eV in r²SCAN+rVV10; its class is unchecked against measurements", "r²SCAN+rVV10": -0.94, "rev-vdW-DF2": -0.79, "RPBE-D3": -0.68, "HSE06-D3": -1.07, "ωB97M-V": -1.08}, {"member": "Zr(NMe2)4", "note": "0.7 per nm²; no bond to the surface, reaching below the outermost atoms; its class is unchecked against measurements", "r²SCAN+rVV10": -0.82, "rev-vdW-DF2": -0.76, "RPBE-D3": -0.89, "HSE06-D3": -0.96, "ωB97M-V": -0.91}, {"member": "ZrCp(NMe2)3", "note": "0.7 per nm²; no bond to the surface, reaching below the outermost atoms; its class is unchecked against measurements", "r²SCAN+rVV10": -0.78, "rev-vdW-DF2": -0.72, "RPBE-D3": -0.86, "HSE06-D3": -0.91, "ωB97M-V": -0.86}, {"member": "Zr(NEtMe)4", "note": "0.7 per nm²; no bond to the surface, reaching below the outermost atoms; its class is unchecked against measurements. ", "r²SCAN+rVV10": -0.87, "rev-vdW-DF2": -0.79, "RPBE-D3": -0.91, "HSE06-D3": -1.03, "ωB97M-V": -1.0}], "agreement": {"margin": 0.05, "all methods": {"on_each_member's_sign": {"agree": 4, "disagree": 0}, "on_each_pair's_order": {"agree": 0, "disagree": 3, "too_close_to_tell": 3}}, "rev-vdW-DF2 against r²SCAN+rVV10": {"on_each_member's_sign": {"agree": 4, "disagree": 0}, "on_each_pair's_order": {"agree": 2, "disagree": 0, "too_close_to_tell": 4}, "mean_difference": 0.0875, "mean_absolute_difference_as_percent_of_the_mean_size": 10.3, "mean_absolute_difference_in_changes_between_members_as_percent_of_their_mean_size": 54.7}, "RPBE-D3 against r²SCAN+rVV10": {"on_each_member's_sign": {"agree": 4, "disagree": 0}, "on_each_pair's_order": {"agree": 0, "disagree": 3, "too_close_to_tell": 3}, "mean_difference": 0.0175, "mean_absolute_difference_as_percent_of_the_mean_size": 13.2, "mean_absolute_difference_in_changes_between_members_as_percent_of_their_mean_size": 198.1}, "HSE06-D3 against r²SCAN+rVV10": {"on_each_member's_sign": {"agree": 4, "disagree": 0}, "on_each_pair's_order": {"agree": 3, "disagree": 0, "too_close_to_tell": 3}, "mean_difference": -0.14, "mean_absolute_difference_as_percent_of_the_mean_size": 16.4, "mean_absolute_difference_in_changes_between_members_as_percent_of_their_mean_size": 18.9}, "ωB97M-V against r²SCAN+rVV10": {"on_each_member's_sign": {"agree": 4, "disagree": 0}, "on_each_pair's_order": {"agree": 4, "disagree": 0, "too_close_to_tell": 2}, "mean_difference": -0.11, "mean_absolute_difference_as_percent_of_the_mean_size": 12.9, "mean_absolute_difference_in_changes_between_members_as_percent_of_their_mean_size": 41.5}}}]}